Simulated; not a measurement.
{"material": "NiBe", "structure_type": "space group Pm-3m", "space_group": "Pm-3m (221)", "method": "Plane-wave PAW DFT, on a perfect, fully ordered crystal. r²SCAN, PBEsol and RPBE each relaxed it at 0 K within its space group, and searched its primitive cell for a lower electronic or magnetic state. Each keeps its own lattice. The main method is r²SCAN, whose lattice and moments any further method takes, with no such search. Spin–orbit coupling is left out unless it's named. The values are thermal means at 295 K over the interpolated bands' Fermi surface, of both spins. ρλ is the resistivity times the mean free path if every state has the same path, and at equal specularity and reflection a lower one usually means that walls and grain boundaries cost less. Its mean is that of the mean conductivity. The ballistic conductance is per area of the named plane. Sheets are counted in the double-zone scheme where the space group sticks bands together. These values have no lab check of their own.", "conventional_cell_by_method": {"r²SCAN": {"a_A": 2.5885}, "PBEsol": {"a_A": 2.5829}, "RPBE": {"a_A": 2.6335}}, "primitive_cell_in_r²SCAN": {"vectors_A": [[2.5885, 0.0, 0.0], [0.0, 2.5885, 0.0], [0.0, 0.0, 2.5885]], "fractional_sites": [["Ni", 0.0, 0.0, 0.0], ["Be", 0.5, 0.5, 0.5]]}, "doubts": ["Some of these results are doubtful; see the notes after them."], "by_method": {"r²SCAN": {"rho_lambda_1e-16_ohm_m2": 7.65, "ballistic_conductance_1e15_S_m2": {"(001)": 0.995, "(110)": 0.962, "(111)": 0.99, "mean over all planes": 0.98}, "area_of_both_spins_per_A2": 40.0, "mean_speed_1e5_m_s": 6.61, "states_per_eV_and_atom": 0.606}, "PBEsol": {"rho_lambda_1e-16_ohm_m2": 7.16, "ballistic_conductance_1e15_S_m2": {"(001)": 1.05, "(110)": 1.03, "(111)": 1.07, "mean over all planes": 1.05}, "area_of_both_spins_per_A2": 42.7, "mean_speed_1e5_m_s": 6.26, "states_per_eV_and_atom": 0.656}, "RPBE": {"rho_lambda_1e-16_ohm_m2": 7.32, "ballistic_conductance_1e15_S_m2": {"(001)": 1.02, "(110)": 1.01, "(111)": 1.05, "mean over all planes": 1.02}, "area_of_both_spins_per_A2": 41.8, "mean_speed_1e5_m_s": 5.99, "states_per_eV_and_atom": 0.705}, "r²SCAN with spin–orbit coupling": {"rho_lambda_1e-16_ohm_m2": 7.65, "ballistic_conductance_1e15_S_m2": {"(001)": 0.994, "(110)": 0.962, "(111)": 0.99, "mean over all planes": 0.98}, "area_of_both_spins_per_A2": 40.0, "mean_speed_1e5_m_s": 6.61, "states_per_eV_and_atom": 0.606}, "LAK": {"rho_lambda_1e-16_ohm_m2": 8.64, "ballistic_conductance_1e15_S_m2": {"(001)": 0.91, "(110)": 0.847, "(111)": 0.863, "mean over all planes": 0.868}, "area_of_both_spins_per_A2": 35.4, "mean_speed_1e5_m_s": 6.92, "states_per_eV_and_atom": 0.482}, "TASK": {"rho_lambda_1e-16_ohm_m2": 7.37, "ballistic_conductance_1e15_S_m2": {"(001)": 1.02, "(110)": 1.0, "(111)": 1.03, "mean over all planes": 1.02}, "area_of_both_spins_per_A2": 41.5, "mean_speed_1e5_m_s": 6.96, "states_per_eV_and_atom": 0.598}, "HSE06": {"rho_lambda_1e-16_ohm_m2": 9.01, "ballistic_conductance_1e15_S_m2": {"(001)": 0.881, "(110)": 0.814, "(111)": 0.82, "mean over all planes": 0.833}, "area_of_both_spins_per_A2": 33.9, "mean_speed_1e5_m_s": 9.14, "states_per_eV_and_atom": 0.285}}, "mean_rho_lambda": {"range_across_methods_as_percent_of_their_mean": 24.0, "over_copper's_in_the_same_functional": {"r²SCAN": 1.16, "PBEsol": 1.1, "RPBE": 1.06, "r²SCAN with spin–orbit coupling": 1.16, "LAK": 1.31, "TASK": 1.12, "HSE06": 1.37}}, "sheets_in_r²SCAN_at_0_K_with_at_least_1_percent_of_the_area": [{"copies": 1, "form": "closed, around holes", "percent_of_the_area": 34.0, "mean_speed_1e5_m_s": 11.1}, {"copies": 3, "form": "closed, around electrons", "percent_of_the_area": 66.0, "mean_speed_1e5_m_s": 3.92}], "percent_of_the_projected_states_within_0.1_eV_of_the_Fermi_level_in_r²SCAN": {"Ni s": 18, "Ni p": 4, "Ni d": 66, "Be s": 3, "Be p": 9}, "notes_on_the_results": {"doubts": ["Its lattice has imaginary harmonic phonons at 295 K in r²SCAN, PBEsol and RPBE, of up to 0.86i meV. Whether the real crystal keeps this structure wasn't calculated."]}, "run_times": ["r²SCAN relaxation of the crystal, with a search for lower electronic states, in the DFT code (2 atoms): 39 s on 32 vCPUs (Intel Xeon).", "PBEsol relaxation of the crystal, with a search for lower electronic states, in the DFT code (2 atoms): 25 s on 32 vCPUs (Intel Xeon).", "RPBE relaxation of the crystal, with a search for lower electronic states, in the DFT code (2 atoms): 17 s on 32 vCPUs (Intel Xeon).", "r²SCAN Fermi surface, in the DFT code (2 atoms): 7 s on 16 vCPUs (Intel Xeon).", "PBEsol Fermi surface, in the DFT code (2 atoms): 4 s on 16 vCPUs (Intel Xeon 6975P-C).", "RPBE Fermi surface, in the DFT code (2 atoms): 8 s on 16 vCPUs (Intel Xeon).", "r²SCAN with spin–orbit coupling Fermi surface, in the DFT code (2 atoms): 5 s on 16 vCPUs (AMD EPYC 9R45).", "LAK Fermi surface, in the DFT code (2 atoms): 13 s on 16 vCPUs (Intel Xeon).", "TASK Fermi surface, in the DFT code (2 atoms): 8 s on 16 vCPUs (Intel Xeon).", "HSE06 Fermi surface, in the DFT code (2 atoms): 14 s on 16 vCPUs (Intel Xeon)."]}